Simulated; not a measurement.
{"formula": "ZrV4S8", "space_group": "P6_3/mmc", "property": "Bader charges", "method": {"name": "r²SCAN, with Bader's analysis of the density", "program": "our DFT code", "known_error": "In our tests on over 100 crystals, our DFT code's and VASP's mean charges of an element differed by 0.01 e in the median, and by about 0.3 e at most, in perchlorates, where our DFT code's match a calculation with all the electrons."}, "notes": ["Sites are numbered by element in the order of the structure's list, and are given only where an element's atoms differ by 0.05 e or more.", "A Bader charge is not an oxidation state: in a salt it's usually smaller, and in an alloy it also counts how the atoms share the space.", "Our own script averages the atoms' charges, and gives any maximum of the density on a bond between two like atoms of a non-metal or metalloid to those atoms.", "The remaining notes are on the crystal's structure and ground state.", "A non-collinear magnetic order, of which none was calculated, may be lower.", "r²SCAN can choose the wrong magnetic order, or give one to a crystal that really has none."], "caution": "The crystal's structure or ground state is in some doubt; see the notes after the results.", "structure": {"cell": {"a": 6.509, "c": 12.609}, "sites": [["Zr", "2a", 0, 0, 0], ["V", "2b", 0, 0, 0.25], ["V", "6h", 0.4919, 0.9838, 0.25], ["S", "4f", "1/3", "2/3", 0.131], ["S", "12k", 0.1686, 0.3372, 0.6345]], "relaxed_in": "r²SCAN", "starting_structure": "a guess, made by putting other elements into a known structure and scaling its cell"}, "values": {"mean_charges_e": {"Zr": 2.14, "V": 1.42, "S": -0.97}, "charges_of_unlike_sites_e": {"S1": -0.86, "S2": -1.01}, "mean_basin_volumes_Å3": {"Zr": 12.8, "V": 9.5, "S": 22.6}}, "ground_state": {"method": "r²SCAN", "program": "our DFT code", "energy_above_hull_meV_per_atom": 106, "magnetic_order": "antiferromagnetic"}, "notes_on_the_results": {"notes": ["The remaining notes are on the crystal's structure and ground state.", "In its magnetic order, a distortion shifts atoms by up to 0.01 Å, which is averaged out in the structure that is given.", "Calculated moments can open a gap as narrow as this crystal's in one that is really a metal, as r²SCAN's do in TaSe₂, though a real gap may also be wider."]}, "run_times": {"this_property": ["Our DFT code, r²SCAN single point with Bader charges (52 atoms, 128 k-points, spin-polarised): 17 min on 16 vCPUs (AMD EPYC)."]}}